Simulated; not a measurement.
{"material": "Pm-3n Mo₃Si(110) on Ia-3 Lu₂O₃(110)", "family": "metals on semiconductors and insulators", "design": {"substrate": "Lu2O3", "film": "Mo3Si", "fit": 1}, "method": "One abrupt interface between two stoichiometric slabs in vacuum, at 0 K, with the film strained to the substrate. Indices are on the axes of each space group's standard setting. Each crystal was relaxed beforehand in r²SCAN+rVV10 in VASP. The learned potential PET-MAD ranked its faces and endings, and with D3 chose the arrangement, and but for magnetic metals and some other magnets set the film's thinning and inner displacements and each slab's far face, which DFT holds as they are. r²SCAN+rVV10 in our DFT code (PAW, 480 eV, dipole correction) relaxed up to 6 Å on each side of the interface, and the same atoms of each slab alone, for up to three pairs of endings. The values are those of the pair with the highest work of separation less the cost of its two cuts, which is the potential's less what the bare slabs gain in DFT. Band edges are those of the unstrained bulk crystals in HSE06, plus any spin–orbit shift from r²SCAN in VASP, lined up by the atoms' potentials in each slab's middle, and followed to the interface along any field there.", "check_against_measurements": {"summary": "The barriers were compared with published measurements on 249 pairs, whatever face was measured and with a pair's two barriers related by its measured gap, and were 0.45 eV off for electrons and 0.53 for holes (root mean square), with the largest misses on wide gaps. Their differences between two substrates under one metal beat predicting none, though for electrons only narrowly without the gaps of over 5 eV, but those between two metals on one substrate didn't: they were 0.44 eV off against 0.38, though 70% of those measured at 0.2 eV or more had the right sign. The works were compared with those of 62 pairs, mostly from liquid drops on ceramics or glass and then raised by 28% (the median by which the solid metals' calculated surface energies exceed their liquids' measured surface tensions), and were 0.76 J/m² too high on average, most of all on nitrides, SiC and diamond, and their differences were worse than predicting none (1.04 against 0.54 J/m²). The dipole is unchecked. Where two metals' barriers were calculated to differ by 0.65 eV or more, the measured difference was typically a third of that, so a ranking of metals is the calculation's, and may not hold in real contacts. The 25 electron barriers that were calculated at 0.6 eV or less, with 1.5 eV or more for holes, were 0.5 eV too low on average. About a fifth of the library was added after this comparison: most of its magnets, ordered alloys and semimetals, every crystal of over 24 atoms, and those with Pr, Nd or a noble gas. Eleven electron barriers with those metals, seven of them Cr's, were then 0.77 eV off, or 0.43 without Cr on BN, which was 2.2 eV too low. Three more were stopped unfinished.", "properties": {"electron barrier": {"bar": "missed, with an error in a change of substrate of 0.63 eV, against a bar of 0.40 and 1.31 for predicting no change", "least_change_taken_as_resolved": "0.65 eV"}, "hole barrier": {"bar": "missed, with an error in a change of substrate of 0.80 eV, against a bar of 0.40 and 1.71 for predicting no change", "least_change_taken_as_resolved": "0.8 eV"}}, "failed": {"a barrier's change between two metals on one substrate": "an error of 0.44 eV, against a bar of 0.40 and 0.38 for predicting no change", "work of separation": "an error in a change of 1.04 J/m², against a bar of 0.45 and 0.54 for predicting no change"}}, "warnings": ["The 4f electrons of Lu are held in the core, as for a trivalent atom, by pslibrary's PAW files with an added f projector that was set by agreement with VASP.", "Only those faces of Lu₂O₃ that have small cells were tried, so it may have one of lower energy.", "Nothing tests how far the two crystals would react in time, or whether this interface could be grown. Other faces, endings or oxygen contents can give very different values."], "caution": "Some of these results are doubtful; see the notes after them.", "substrate": {"formula": "Lu2O3", "space_group": "Ia-3", "face": "(110)", "cells_in_the_ending": 1, "outer_planes_before_relaxing": "LuO₃, Lu₃O₂ at 0.4 Å, O at 0.6 Å, Lu₃O₃ at 2.0 Å", "on_the_relaxed_bare_face": "each element's outermost atom lies at a depth of 0.0 Å for O and 0.2 Å for Lu", "hse06_gap_eV": 5.72, "r2scan_rvv10_gap_without_spin_orbit_coupling_eV": 4.64, "spin_orbit_coupling_included": true, "bare_ionisation_energy_eV": 6.21, "bare_electron_affinity_eV": 0.5}, "film": {"formula": "Mo3Si", "space_group": "Pm-3n", "face": "(110)", "cells_in_the_ending": 1, "outer_planes_before_relaxing": "Mo₂, Mo₂ at 0.9 Å, Mo₂ at 1.7 Å, Si₂ at 2.6 Å", "on_the_relaxed_bare_face": "each element's outermost atom lies at a depth of 0.0 Å for Mo and 2.4 Å for Si", "note": "The lattice lengths are the unstrained crystal's, and the bare levels the strained film's.", "bare_work_function_eV": 4.04}, "fit": "2 cells of Mo₃Si(110) on 1 of Lu₂O₃(110), with [1-1-1] along [1-1-1], in 74.1 Å² and 164 atoms; the film is strained by +4.8% and +4.8% in the plane and −2.8% along its normal", "values": {"electron_barrier_eV": 1.63, "hole_barrier_eV": 4.09, "work_of_separation_J_per_m2": 2.33, "shortest_distance_across_A": 1.99, "interface_dipole_eV": 1.91}, "standard_errors": {}, "definitions": {"electron_barrier_eV": "The substrate's conduction edge less the Fermi level.", "hole_barrier_eV": "The Fermi level less the substrate's valence edge.", "work_of_separation_J_per_m2": "The energy to part the interface into two relaxed slabs, with the film still strained.", "shortest_distance_across_A": "The shortest distance between an atom of the substrate and one of the film.", "interface_dipole_eV": "How far joining raises the film's levels against the substrate's, from where a common vacuum level puts them."}, "search": ["the learned potential PET-MAD, with D3's dispersion, relaxed 64 placings of 6 pairs of endings, and has a work of separation of 2.39 J/m² for this one", "Lu₂O₃ ends, before relaxing and in one cell of its face, in LuO₃, Lu₃O₂ at 0.4 Å, O at 0.6 Å, Lu₃O₃ at 2.0 Å", "Mo₃Si ends, before relaxing and in one cell of its face, in Mo₂, Mo₂ at 0.9 Å, Mo₂ at 1.7 Å, Si₂ at 2.6 Å"], "other_endings": ["in the same DFT with Lu₂O₃ ending in Lu₃O₃, LuO₃ at 0.4 Å, LuO₃ at 1.8 Å, Lu₃O₂ at 2.2 Å, which ranks 0.09 J/m² behind: electron barrier 1.80 eV, hole barrier 3.92 eV, dipole +1.96 eV and work of separation 2.24 J/m², with a bare ionisation energy of 6.00 eV for Lu₂O₃ and Mo–O nearest across (its joined cell's furthest atom, of Mo, moved 0.95 Å)", "in the same DFT with Mo₃Si ending in Si, Mo₂ at 0.9 Å, Mo₂ at 1.7 Å, Mo₂ at 2.6 Å (the cut goes through a plane of Si₂, and leaves it partly filled, with Si), which ranks 0.44 J/m² behind: electron barrier 1.57 eV, hole barrier 4.14 eV, dipole +2.56 eV and work of separation 1.91 J/m², with a bare work function of 4.63 eV for Mo₃Si and Si–O nearest across (its joined cell's furthest atom, of Mo, moved 0.64 Å)"], "bonding": "shortest distance across 1.99 Å (Mo–O, the film's atom first); contacts within 1.17 times their covalent radii and 0.7 Å of both atoms' shortest: Mo–O 6.7 per nm² at 1.99–2.25 Å, Mo–Lu 5.4 per nm² at 3.02–3.65 Å", "structure": {"cell_A": [[8.868, 0.0, 0.0], [-2.956, 8.36, 0.0], [0.0, 0.0, 44.8]], "symbols": "Lu O O O Lu Lu O O O Lu O Lu O O Lu Lu O O Lu O Lu O O O Lu Lu O O O Lu O Lu O O Lu Lu O O Lu O Lu O O O Lu Lu O O O Lu O Lu O O Lu Lu O O Lu O Lu O O O Lu Lu O O O Lu O Lu O O Lu Lu O O Lu O Lu O O O Lu Lu O O O Lu O Lu O O Lu Lu O O Lu O Si Si Mo Mo Mo Mo Mo Mo Si Si Mo Mo Mo Mo Mo Mo Si Si Mo Mo Mo Mo Mo Mo Si Si Mo Mo Mo Mo Mo Mo Si Si Mo Mo Mo Mo Mo Mo Si Si Mo Mo Mo Mo Mo Mo Si Si Mo Mo Mo Mo Mo Mo Si Si Mo Mo Mo Mo Mo Mo", "substrate_atoms": 100, "positions_from_the_learned_potential_A": [[1.67, 4.94, 7.11], [5.23, 7.74, 7.04], [4.97, 0.75, 7.04], [3.8, 4.96, 7.12], [4.21, 2.81, 7.31], [-1.71, 7.02, 7.33], [6.28, 3.16, 7.43], [1.95, 2.93, 7.38], [-0.44, 5.33, 7.21], [7.05, 1.13, 7.49], [-0.74, 8.27, 8.65], [4.24, 6.38, 8.62], [1.95, 6.17, 8.78], [-0.46, 2.19, 8.94], [-1.44, 4.14, 8.87], [1.44, 8.33, 8.95], [6.37, 6.11, 9.05], [3.9, 2.1, 9.3], [1.64, 1.95, 9.25], [6.57, 0.08, 9.31], [-1.29, 7.15, 10.61], [6.37, 3.15, 10.66], [3.95, 5.44, 10.63], [-0.45, 5.08, 10.76], [1.68, 5.51, 10.85], [7.56, 1.33, 10.82], [1.97, 3.37, 10.91], [0.81, 7.6, 11.0], [0.82, 0.75, 11.01], [4.25, 3.29, 11.06], [3.79, 8.36, 12.34], [7.19, 4.32, 12.42], [-2.25, 6.5, 12.42], [3.66, 1.77, 12.57], [4.43, 6.27, 12.66], [1.48, 2.09, 12.66], [-0.7, 2.41, 12.74], [2.25, 6.04, 12.89], [1.67, 8.22, 12.9], [5.08, 4.18, 12.98], [7.59, 0.91, 14.23], [2.12, 3.41, 14.3], [-0.83, 4.95, 14.31], [0.97, 0.82, 14.39], [-1.67, 7.04, 14.47], [4.24, 2.86, 14.47], [0.45, 7.46, 14.54], [4.94, 7.13, 14.62], [5.46, 1.05, 14.63], [1.28, 5.36, 14.71], [5.21, 4.09, 15.96], [1.28, 2.23, 16.04], [7.9, 2.05, 16.04], [2.51, 6.41, 16.19], [4.43, -0.0, 16.28], [-1.48, 4.18, 16.28], [3.4, 1.95, 16.36], [-1.98, 6.31, 16.51], [4.63, 6.13, 16.52], [0.7, 4.27, 16.6], [4.63, 3.0, 17.85], [0.45, 7.31, 17.92], [0.97, 1.23, 17.93], [5.46, 0.9, 18.01], [7.59, 1.32, 18.09], [1.67, 5.5, 18.09], [4.94, 7.54, 18.16], [6.74, 3.41, 18.24], [3.79, 4.95, 18.25], [-1.67, 7.45, 18.33], [0.83, 4.21, 19.64], [4.24, 0.14, 19.69], [3.68, 2.34, 19.71], [6.63, 5.94, 19.85], [1.48, 2.09, 19.89], [4.44, 6.27, 19.89], [2.26, 6.6, 20.05], [8.16, 1.86, 20.15], [-1.29, 4.04, 20.14], [-0.85, 8.36, 20.22], [1.68, 5.08, 21.54], [5.09, 7.58, 21.59], [5.07, 0.77, 21.65], [3.91, 5.02, 21.67], [4.24, 2.89, 21.75], [-1.64, 7.03, 21.75], [6.4, 3.3, 21.9], [1.94, 2.94, 21.9], [-0.42, 5.22, 21.97], [7.17, 1.18, 21.95], [-0.57, 8.3, 23.06], [4.24, 6.49, 23.28], [2.07, 6.17, 23.54], [-0.49, 2.13, 23.52], [-1.33, 4.13, 23.56], [4.45, 0.02, 23.67], [6.29, 5.96, 23.62], [3.81, 2.22, 23.76], [1.6, 1.76, 23.65], [6.7, 0.16, 23.84], [3.33, 8.04, 37.76], [4.94, 3.76, 37.75], [7.19, 2.17, 37.19], [-1.87, 5.45, 37.19], [4.13, 5.9, 36.34], [2.65, 3.81, 36.34], [5.72, 3.21, 35.47], [-0.41, 4.41, 35.48], [6.33, 5.92, 34.7], [1.94, 5.88, 34.7], [4.13, 4.33, 33.85], [4.13, 7.46, 33.85], [7.09, 3.8, 33.01], [5.61, 1.71, 33.01], [2.65, 5.37, 32.17], [5.61, 6.42, 32.17], [3.39, 7.98, 31.33], [4.87, 3.8, 31.33], [7.06, 2.26, 30.49], [-1.75, 5.34, 30.51], [4.13, 5.9, 29.68], [2.66, 3.81, 29.65], [5.57, 3.34, 28.85], [-0.25, 4.27, 28.81], [6.34, 5.94, 28.11], [1.95, 5.84, 28.08], [4.11, 4.53, 27.0], [4.18, 7.34, 27.02], [7.08, 3.79, 26.58], [5.66, 1.67, 26.67], [2.04, 5.65, 25.53], [6.2, 6.25, 25.61], [0.37, 3.86, 37.76], [-0.97, 7.94, 37.75], [1.28, 6.35, 37.19], [4.04, 1.27, 37.19], [1.17, 1.72, 36.34], [5.61, 7.99, 36.34], [-0.19, 7.39, 35.47], [5.5, 0.23, 35.48], [3.37, 1.74, 34.7], [7.85, 1.7, 34.7], [1.18, 0.15, 33.85], [1.18, 3.28, 33.85], [1.18, 7.98, 33.01], [-0.3, 5.89, 33.01], [-0.3, 1.19, 32.17], [2.65, 2.24, 32.17], [0.44, 3.8, 31.33], [-1.04, 7.98, 31.33], [1.14, 6.44, 30.51], [4.16, 1.17, 30.51], [1.16, 1.72, 29.66], [5.6, 8.0, 29.64], [-0.36, 7.51, 28.82], [5.67, 0.08, 28.85], [3.28, 1.71, 28.11], [7.96, 1.67, 27.99], [1.0, 0.13, 26.93], [1.34, 3.3, 26.95], [1.13, 7.99, 26.64], [-0.31, 5.87, 26.52], [7.76, 1.15, 25.4], [3.5, 2.42, 25.7]], "relaxed_positions_A": [[1.67, 4.94, 7.11], [5.23, 7.74, 7.04], [4.97, 0.75, 7.04], [3.8, 4.96, 7.12], [4.21, 2.81, 7.31], [-1.71, 7.02, 7.33], [6.28, 3.16, 7.43], [1.95, 2.93, 7.38], [-0.44, 5.33, 7.21], [7.05, 1.13, 7.49], [-0.74, 8.27, 8.65], [4.24, 6.38, 8.62], [1.95, 6.17, 8.78], [-0.46, 2.19, 8.94], [-1.44, 4.14, 8.87], [1.44, 8.33, 8.95], [6.37, 6.11, 9.05], [3.9, 2.1, 9.3], [1.64, 1.95, 9.25], [6.57, 0.08, 9.31], [-1.29, 7.15, 10.61], [6.37, 3.15, 10.66], [3.95, 5.44, 10.63], [-0.45, 5.08, 10.76], [1.68, 5.51, 10.85], [7.56, 1.33, 10.82], [1.97, 3.37, 10.91], [0.81, 7.6, 11.0], [0.82, 0.75, 11.01], [4.25, 3.29, 11.06], [3.79, 8.36, 12.34], [7.19, 4.32, 12.42], [-2.25, 6.5, 12.42], [3.66, 1.77, 12.57], [4.43, 6.27, 12.66], [1.48, 2.09, 12.66], [-0.7, 2.41, 12.74], [2.25, 6.04, 12.89], [1.67, 8.22, 12.9], [5.08, 4.18, 12.98], [7.59, 0.91, 14.23], [2.12, 3.41, 14.3], [-0.83, 4.95, 14.31], [0.97, 0.82, 14.39], [-1.67, 7.04, 14.47], [4.24, 2.86, 14.47], [0.45, 7.46, 14.54], [4.94, 7.13, 14.62], [5.46, 1.05, 14.63], [1.28, 5.36, 14.71], [5.21, 4.09, 15.96], [1.28, 2.23, 16.04], [7.9, 2.05, 16.04], [2.51, 6.41, 16.19], [4.43, 0.0, 16.28], [-1.48, 4.18, 16.28], [3.4, 1.95, 16.36], [-1.98, 6.31, 16.51], [4.63, 6.13, 16.52], [0.7, 4.27, 16.6], [4.63, 3.0, 17.85], [0.45, 7.31, 17.92], [0.97, 1.23, 17.93], [5.46, 0.9, 18.01], [7.59, 1.32, 18.09], [1.67, 5.5, 18.09], [4.94, 7.54, 18.16], [6.74, 3.41, 18.24], [3.79, 4.95, 18.25], [-1.67, 7.45, 18.33], [0.84, 4.19, 19.59], [4.22, 0.14, 19.67], [3.66, 2.32, 19.66], [6.62, 5.93, 19.81], [1.48, 2.09, 19.87], [4.44, 6.27, 19.89], [2.25, 6.6, 20.0], [8.17, 1.87, 20.11], [-1.27, 4.04, 20.13], [-0.86, 8.35, 20.17], [1.69, 5.08, 21.5], [5.09, 7.58, 21.54], [5.06, 0.78, 21.58], [3.91, 5.02, 21.61], [4.23, 2.88, 21.7], [-1.65, 7.01, 21.72], [6.39, 3.29, 21.83], [1.95, 2.95, 21.83], [-0.42, 5.2, 21.91], [7.16, 1.18, 21.92], [-0.58, 8.29, 22.96], [4.24, 6.49, 23.23], [2.08, 6.18, 23.42], [-0.47, 2.14, 23.41], [-1.36, 4.13, 23.5], [4.44, 0.01, 23.58], [6.29, 5.98, 23.53], [3.79, 2.18, 23.65], [1.61, 1.75, 23.57], [6.69, 0.15, 23.76], [3.36, 8.08, 37.67], [4.98, 3.8, 37.67], [7.22, 2.21, 37.1], [-1.84, 5.49, 37.11], [4.16, 5.94, 36.25], [2.69, 3.85, 36.25], [5.75, 3.25, 35.39], [-0.38, 4.45, 35.39], [6.36, 5.96, 34.61], [1.97, 5.92, 34.61], [4.16, 4.37, 33.77], [4.17, 7.51, 33.77], [7.12, 3.85, 32.92], [5.65, 1.75, 32.92], [2.69, 5.41, 32.09], [5.64, 6.46, 32.09], [3.43, 8.02, 31.24], [4.9, 3.84, 31.24], [7.11, 2.3, 30.39], [-1.7, 5.4, 30.42], [4.16, 5.93, 29.62], [2.69, 3.85, 29.61], [5.59, 3.4, 28.78], [-0.2, 4.29, 28.74], [6.35, 5.99, 28.04], [2.0, 5.88, 28.01], [4.07, 4.52, 26.92], [4.29, 7.41, 26.88], [7.07, 3.84, 26.51], [5.7, 1.7, 26.56], [2.06, 5.64, 25.45], [6.26, 6.33, 25.52], [0.4, 3.9, 37.67], [-0.94, 7.99, 37.67], [1.31, 6.39, 37.1], [4.07, 1.31, 37.11], [1.21, 1.76, 36.25], [5.64, 8.03, 36.25], [-0.16, 7.43, 35.39], [5.54, 0.27, 35.39], [3.4, 1.78, 34.61], [7.89, 1.74, 34.61], [1.21, 0.19, 33.77], [1.21, 3.33, 33.77], [1.21, 8.03, 32.92], [-0.27, 5.94, 32.92], [-0.27, 1.23, 32.09], [2.69, 2.28, 32.09], [0.47, 3.84, 31.24], [-1.01, 8.02, 31.24], [1.17, 6.47, 30.43], [4.2, 1.21, 30.42], [1.2, 1.76, 29.59], [5.63, 8.04, 29.58], [-0.33, 7.57, 28.76], [5.72, 0.1, 28.78], [3.33, 1.78, 28.04], [8.01, 1.71, 27.9], [1.09, 0.21, 26.85], [1.38, 3.31, 26.85], [1.2, 8.03, 26.57], [-0.26, 5.9, 26.43], [7.81, 1.16, 25.34], [3.51, 2.43, 25.61]], "largest_force_eV_per_A": 0.042}, "notes_on_the_results": {"known_limit": "Against measurements of liquid metals on crystals with a gap, this method's works of separation did worse than predicting no change. They are those of ideal, clean faces, and can be many times the measured ones, above all on diamond, SiC and nitrides. Where our DFT code holds a lanthanide's 4f shell in the core, it uses pslibrary's PAW files with an added f projector. That projector was set by agreement with VASP, so a repeat in VASP isn't wholly independent. "}, "run_times": ["structure search with the learned potential PET-MAD and D3 (164 atoms): 730 s on 16 vCPUs (AMD EPYC).", "r²SCAN+rVV10 potentials and edges of a bulk crystal in our DFT code (40 atoms): 13 s on 16 vCPUs (AMD EPYC).", "HSE06 band edges of a bulk crystal in our DFT code (40 atoms): 102 s on 60 vCPUs (AMD EPYC).", "r²SCAN+rVV10 relaxation of a slab in our DFT code, 5 runs (100 to 164 atoms): 168 to 4,629 s each on 16 vCPUs (AMD EPYC, Intel Xeon).", "r²SCAN+rVV10 single point of a slab in our DFT code, 5 runs (100 to 164 atoms): 227 to 2,606 s each on 16 vCPUs (AMD EPYC, Intel Xeon).", "r²SCAN+rVV10 relaxation of a slab in our DFT code, 2 runs (64 atoms): 123 to 186 s each on 16 vCPUs (AMD EPYC).", "r²SCAN+rVV10 single point of a slab in our DFT code, 2 runs (64 atoms): 64 to 76 s each on 16 vCPUs (AMD EPYC)."]}